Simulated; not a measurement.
{"material": "Pm-3m SmRh(110) on C2/m GaTe(20-1)", "family": "metals on semiconductors and insulators", "design": {"substrate": "GaTe", "film": "SmRh", "fit": 1}, "method": "One abrupt interface between two stoichiometric slabs in vacuum, at 0 K, with the film strained to the substrate. Indices are on the axes of each space group's standard setting. Each crystal was relaxed beforehand in r²SCAN+rVV10 in VASP. The learned potential PET-MAD ranked its faces and endings, and with D3 chose the arrangement, and but for magnetic metals and some other magnets set the film's thinning and inner displacements and each slab's far face, which DFT holds as they are. r²SCAN+rVV10 in our DFT code (PAW, 480 eV, dipole correction) relaxed up to 6 Å on each side of the interface, and the same atoms of each slab alone, for up to three pairs of endings. The values are those of the pair with the highest work of separation less the cost of its two cuts, which is the potential's less what the bare slabs gain in DFT. Band edges are those of the unstrained bulk crystals in HSE06, plus any spin–orbit shift from r²SCAN in VASP, lined up by the atoms' potentials in each slab's middle, and followed to the interface along any field there.", "check_against_measurements": {"summary": "The barriers were compared with published measurements on 249 pairs, whatever face was measured and with a pair's two barriers related by its measured gap, and were 0.45 eV off for electrons and 0.53 for holes (root mean square), with the largest misses on wide gaps. Their differences between two substrates under one metal beat predicting none, though for electrons only narrowly without the gaps of over 5 eV, but those between two metals on one substrate didn't: they were 0.44 eV off against 0.38, though 70% of those measured at 0.2 eV or more had the right sign. The works were compared with those of 62 pairs, mostly from liquid drops on ceramics or glass and then raised by 28% (the median by which the solid metals' calculated surface energies exceed their liquids' measured surface tensions), and were 0.76 J/m² too high on average, most of all on nitrides, SiC and diamond, and their differences were worse than predicting none (1.04 against 0.54 J/m²). The dipole is unchecked. Where two metals' barriers were calculated to differ by 0.65 eV or more, the measured difference was typically a third of that, so a ranking of metals is the calculation's, and may not hold in real contacts. The 25 electron barriers that were calculated at 0.6 eV or less, with 1.5 eV or more for holes, were 0.5 eV too low on average. About a fifth of the library was added after this comparison: most of its magnets, ordered alloys and semimetals, every crystal of over 24 atoms, and those with Pr, Nd or a noble gas. Eleven electron barriers with those metals, seven of them Cr's, were then 0.77 eV off, or 0.43 without Cr on BN, which was 2.2 eV too low. Three more were stopped unfinished.", "properties": {"electron barrier": {"bar": "missed, with an error in a change of substrate of 0.63 eV, against a bar of 0.40 and 1.31 for predicting no change", "least_change_taken_as_resolved": "0.65 eV"}, "hole barrier": {"bar": "missed, with an error in a change of substrate of 0.80 eV, against a bar of 0.40 and 1.71 for predicting no change", "least_change_taken_as_resolved": "0.8 eV"}}, "failed": {"a barrier's change between two metals on one substrate": "an error of 0.44 eV, against a bar of 0.40 and 0.38 for predicting no change", "work of separation": "an error in a change of 1.04 J/m², against a bar of 0.45 and 0.54 for predicting no change"}}, "warnings": ["The 4f electrons of Sm are held in the core, as for a trivalent atom, by pslibrary's PAW files with an added f projector that was set by agreement with VASP.", "Nothing tests how far the two crystals would react in time, or whether this interface could be grown. Other faces, endings or oxygen contents can give very different values."], "caution": "Some of these results are doubtful; see the notes after them.", "substrate": {"formula": "GaTe", "space_group": "C2/m", "lattice_lengths_A": [17.613, 4.071, 10.493], "face": "(20-1)", "cells_in_the_ending": 1, "outer_planes_before_relaxing": "Te, Te₂ at 0.8 Å, Ga₂ at 1.5 Å, Ga at 2.4 Å", "on_the_relaxed_bare_face": "each element's outermost atom lies at a depth of 0.0 Å for Te and 1.3 Å for Ga", "hse06_gap_eV": 1.65, "r2scan_rvv10_gap_without_spin_orbit_coupling_eV": 1.33, "spin_orbit_coupling_included": true, "bare_ionisation_energy_eV": 5.04, "bare_electron_affinity_eV": 3.39}, "film": {"formula": "SmRh", "space_group": "Pm-3m", "lattice_lengths_A": [3.468, 3.468, 3.468], "face": "(110)", "cells_in_the_ending": 1, "outer_planes_before_relaxing": "SmRh, SmRh at 2.5 Å", "on_the_relaxed_bare_face": "each element's outermost atom lies at a depth of 0.0 Å for Sm and 0.3 Å for Rh", "note": "The lattice lengths are the unstrained crystal's, and the bare levels the strained film's.", "bare_work_function_eV": 3.37}, "fit": "8 cells of SmRh(110) on 3 of GaTe(20-1), with [1-13] along [1-12], in 144.6 Å² and 188 atoms; the film is strained by +4.5% and +1.7% in the plane and −2.9% along its normal", "values": {"electron_barrier_eV": 0.89, "hole_barrier_eV": 0.76, "work_of_separation_J_per_m2": 1.11, "shortest_distance_across_A": 2.59, "interface_dipole_eV": -0.91}, "standard_errors": {}, "definitions": {"electron_barrier_eV": "The substrate's conduction edge less the Fermi level.", "hole_barrier_eV": "The Fermi level less the substrate's valence edge.", "work_of_separation_J_per_m2": "The energy to part the interface into two relaxed slabs, with the film still strained.", "shortest_distance_across_A": "The shortest distance between an atom of the substrate and one of the film.", "interface_dipole_eV": "How far joining raises the film's levels against the substrate's, from where a common vacuum level puts them."}, "search": ["the learned potential PET-MAD, with D3's dispersion, relaxed 32 placings, and has a work of separation of 1.17 J/m² for this one", "GaTe ends, before relaxing and in one cell of its face, in Te, Te₂ at 0.8 Å, Ga₂ at 1.5 Å, Ga at 2.4 Å", "SmRh ends, before relaxing and in one cell of its face, in SmRh, SmRh at 2.5 Å", "the potential has no spin, and was given Y in place of Sm"], "other_endings": [], "bonding": "shortest distance across 2.59 Å (Rh–Te, the film's atom first); contacts within 1.17 times their covalent radii and 0.7 Å of both atoms' shortest: Rh–Te 6.2 per nm² at 2.59–2.84 Å, Rh–Ga 0.7 per nm² at 2.60 Å, Sm–Te 9.7 per nm² at 3.04–3.45 Å, Sm–Ga 2.8 per nm² at 3.17–3.59 Å", "structure": {"cell_A": [[-2.036, 11.842, 0.0], [-12.214, 0.0, 0.0], [0.0, 0.0, 44.8]], "symbols": "Te Te Te Ga Ga Ga Ga Ga Ga Te Te Te Te Te Te Ga Ga Ga Ga Ga Ga Te Te Te Te Te Te Ga Ga Ga Ga Ga Ga Te Te Te Te Te Te Ga Ga Ga Ga Ga Ga Te Te Te Te Te Te Ga Ga Ga Ga Ga Ga Te Te Te Te Te Te Ga Ga Ga Ga Ga Ga Te Te Te Te Te Te Ga Ga Ga Ga Ga Ga Te Te Te Te Te Te Ga Ga Ga Ga Ga Ga Te Te Te Te Te Te Ga Ga Ga Ga Ga Ga Te Te Te Sm Rh Sm Rh Sm Rh Sm Rh Sm Rh Sm Rh Sm Rh Sm Rh Sm Rh Sm Rh Sm Rh Sm Rh Sm Rh Sm Rh Sm Rh Sm Rh Sm Rh Sm Rh Sm Rh Sm Rh Sm Rh Sm Rh Sm Rh Sm Rh Sm Rh Sm Rh Sm Rh Sm Rh Sm Rh Sm Rh Sm Rh Sm Rh Sm Rh Sm Rh Sm Rh Sm Rh Sm Rh Sm Rh Sm Rh Sm Rh", "substrate_atoms": 108, "positions_from_the_learned_potential_A": [[-4.07, 9.13, 6.59], [-4.08, 0.96, 7.32], [-6.11, 5.48, 7.42], [-6.11, 10.21, 7.94], [-4.08, 7.02, 8.2], [-6.11, 1.57, 8.94], [-6.11, 3.9, 9.61], [-6.11, 10.29, 10.36], [-4.07, 7.12, 10.62], [-4.07, 11.84, 11.12], [-4.07, 4.53, 11.24], [-6.11, 8.2, 11.98], [-4.07, 1.85, 14.13], [-6.11, 5.51, 14.86], [-4.07, 10.05, 14.98], [-6.11, 2.92, 15.47], [-6.11, 11.6, 15.75], [-4.07, 6.13, 16.49], [-4.07, 8.47, 17.15], [-6.11, 2.99, 17.89], [-6.11, 11.67, 18.17], [-4.07, 4.54, 18.67], [-6.11, 9.08, 18.78], [-6.11, 0.9, 19.52], [-6.11, 6.39, 21.67], [-4.07, 10.06, 22.4], [-4.13, 2.7, 22.42], [-4.11, 7.47, 22.89], [-6.12, 4.24, 23.31], [-6.14, 10.66, 23.97], [-4.11, 1.14, 24.59], [-4.17, 7.71, 25.25], [-6.03, 4.37, 25.77], [-5.97, 9.3, 26.48], [-5.79, 1.76, 26.64], [-3.84, 5.74, 26.94], [-12.21, 9.13, 6.59], [-12.22, 0.96, 7.32], [-2.04, 5.48, 7.42], [-2.04, 10.21, 7.94], [-12.22, 7.02, 8.2], [-2.04, 1.57, 8.94], [-2.04, 3.9, 9.61], [-2.03, 10.29, 10.36], [-12.21, 7.12, 10.62], [-12.21, 11.84, 11.12], [-12.21, 4.53, 11.24], [-2.04, 8.2, 11.98], [-12.21, 1.85, 14.13], [-2.04, 5.51, 14.86], [-12.21, 10.05, 14.98], [-2.04, 2.92, 15.47], [-2.04, 11.6, 15.75], [-12.21, 6.13, 16.49], [-12.21, 8.47, 17.15], [-2.04, 2.99, 17.89], [-2.04, 11.67, 18.17], [-12.21, 4.54, 18.67], [-2.04, 9.08, 18.78], [-2.04, 0.9, 19.52], [-2.04, 6.39, 21.67], [-12.21, 10.06, 22.4], [-12.08, 2.77, 22.55], [-12.14, 7.48, 22.93], [-2.01, 4.15, 23.07], [-1.98, 10.85, 23.99], [-11.85, 1.3, 24.79], [-12.08, 7.24, 25.34], [-2.1, 4.27, 25.47], [-1.96, 8.91, 25.95], [-2.01, 1.68, 26.08], [-12.2, 5.0, 26.82], [-8.14, 9.13, 6.59], [-8.15, 0.96, 7.32], [-10.18, 5.48, 7.42], [-10.18, 10.21, 7.94], [-8.15, 7.02, 8.2], [-10.18, 1.57, 8.94], [-10.18, 3.9, 9.61], [-10.18, 10.29, 10.36], [-8.14, 7.12, 10.62], [-8.14, 11.84, 11.12], [-8.14, 4.53, 11.24], [-10.18, 8.2, 11.98], [-8.14, 1.85, 14.13], [-10.18, 5.51, 14.86], [-8.14, 10.05, 14.98], [-10.18, 2.92, 15.47], [-10.18, 11.6, 15.75], [-8.14, 6.13, 16.49], [-8.14, 8.47, 17.15], [-10.18, 2.99, 17.89], [-10.18, 11.67, 18.17], [-8.14, 4.54, 18.67], [-10.18, 9.08, 18.78], [-10.18, 0.9, 19.52], [-10.18, 6.39, 21.67], [-8.14, 10.06, 22.4], [-8.16, 2.63, 22.93], [-8.18, 7.47, 23.01], [-10.17, 4.5, 23.97], [-10.21, 10.82, 24.19], [-8.36, 1.3, 25.3], [-8.03, 7.51, 25.49], [-10.4, 2.01, 26.68], [-10.19, 8.84, 26.41], [-12.47, 11.3, 27.87], [-8.15, 5.35, 27.11], [-8.32, 9.9, 38.21], [-9.35, 6.94, 37.98], [-10.36, 8.42, 35.9], [-7.31, 8.42, 35.99], [-8.33, 9.9, 33.63], [-9.34, 6.94, 33.63], [-10.3, 8.46, 31.38], [-7.28, 8.47, 31.28], [-8.19, 9.97, 28.91], [-9.19, 7.07, 29.19], [-2.22, 9.9, 38.21], [-3.24, 6.94, 37.98], [-4.25, 8.42, 35.9], [-13.42, 8.42, 35.99], [-2.22, 9.9, 33.63], [-3.24, 6.94, 33.63], [-4.28, 8.39, 31.42], [-13.5, 8.43, 31.27], [-2.58, 9.65, 28.92], [-3.18, 6.85, 29.28], [-6.29, 6.94, 38.21], [-7.31, 3.98, 37.98], [-8.33, 5.46, 35.9], [-5.28, 5.46, 35.99], [-6.29, 6.94, 33.63], [-7.31, 3.98, 33.63], [-8.33, 5.54, 31.39], [-5.28, 5.44, 31.33], [-6.19, 6.97, 29.01], [-7.31, 4.12, 29.36], [-12.39, 6.94, 38.21], [-1.21, 3.98, 37.98], [-2.22, 5.46, 35.9], [-11.38, 5.46, 35.99], [-12.4, 6.94, 33.63], [-1.2, 3.98, 33.63], [-2.19, 5.42, 31.36], [-11.38, 5.55, 31.32], [-12.37, 7.07, 29.06], [-1.27, 3.9, 29.21], [-4.25, 3.98, 38.21], [-5.28, 1.02, 37.98], [-6.29, 2.5, 35.9], [-3.24, 2.5, 35.99], [-4.26, 3.98, 33.63], [-5.27, 1.02, 33.63], [-6.32, 2.46, 31.44], [-3.23, 2.43, 31.32], [-4.36, 3.77, 29.14], [-5.27, 1.02, 29.19], [-10.36, 3.98, 38.21], [-11.38, 1.02, 37.98], [-12.4, 2.5, 35.9], [-9.35, 2.5, 35.99], [-10.36, 3.98, 33.63], [-11.38, 1.02, 33.63], [-12.39, 2.53, 31.38], [-9.3, 2.5, 31.28], [-10.33, 4.09, 29.07], [-11.52, 1.5, 29.05], [-2.22, 1.02, 38.21], [-5.28, 9.9, 37.98], [-6.29, 11.38, 35.9], [-3.24, 11.38, 35.99], [-2.22, 1.02, 33.63], [-5.27, 9.9, 33.63], [-6.29, 11.36, 31.38], [-3.23, 11.34, 31.27], [-2.24, 0.98, 29.05], [-5.32, 9.91, 29.12], [-8.32, 1.02, 38.21], [-11.38, 9.9, 37.98], [-12.4, 11.38, 35.9], [-9.35, 11.38, 35.99], [-8.33, 1.02, 33.63], [-11.38, 9.9, 33.63], [-12.39, 11.39, 31.14], [-9.34, 11.41, 31.21], [-8.16, 1.33, 28.85], [-10.89, 9.54, 28.96]], "relaxed_positions_A": [[-4.07, 9.13, 6.59], [-4.08, 0.96, 7.32], [-6.11, 5.48, 7.42], [-6.11, 10.21, 7.94], [-4.08, 7.02, 8.2], [-6.11, 1.57, 8.94], [-6.11, 3.9, 9.61], [-6.11, 10.29, 10.36], [-4.07, 7.12, 10.62], [-4.07, 11.84, 11.12], [-4.07, 4.53, 11.24], [-6.11, 8.2, 11.98], [-4.07, 1.85, 14.13], [-6.11, 5.51, 14.86], [-4.07, 10.05, 14.98], [-6.11, 2.92, 15.47], [-6.11, 11.6, 15.75], [-4.07, 6.13, 16.49], [-4.07, 8.47, 17.15], [-6.11, 2.99, 17.89], [-6.11, 11.67, 18.17], [-4.07, 4.54, 18.67], [-6.11, 9.08, 18.78], [-6.11, 0.9, 19.52], [-6.11, 6.39, 21.67], [-4.07, 10.06, 22.4], [-4.21, 2.76, 22.4], [-4.11, 7.47, 22.9], [-6.06, 4.39, 23.46], [-6.14, 10.63, 23.95], [-4.19, 1.11, 24.49], [-4.09, 7.78, 25.26], [-6.0, 4.39, 25.95], [-5.92, 9.36, 26.47], [-5.75, 1.69, 26.66], [-3.77, 5.83, 27.0], [-12.21, 9.13, 6.59], [-12.22, 0.96, 7.32], [-2.04, 5.48, 7.42], [-2.04, 10.21, 7.94], [-12.22, 7.02, 8.2], [-2.04, 1.57, 8.94], [-2.04, 3.9, 9.61], [-2.03, 10.29, 10.36], [-12.21, 7.12, 10.62], [-12.21, 11.84, 11.12], [-12.21, 4.53, 11.24], [-2.04, 8.2, 11.98], [-12.21, 1.85, 14.13], [-2.04, 5.51, 14.86], [-12.21, 10.05, 14.98], [-2.04, 2.92, 15.47], [-2.04, 11.6, 15.75], [-12.21, 6.13, 16.49], [-12.21, 8.47, 17.15], [-2.04, 2.99, 17.89], [-2.04, 11.67, 18.17], [-12.21, 4.54, 18.67], [-2.04, 9.08, 18.78], [-2.04, 0.9, 19.52], [-2.04, 6.39, 21.67], [-12.21, 10.06, 22.4], [-12.06, 2.85, 22.62], [-12.23, 7.49, 23.07], [-2.07, 4.19, 23.08], [-1.99, 10.78, 24.02], [-11.87, 1.25, 24.8], [-11.29, 6.41, 25.07], [-2.16, 4.24, 25.48], [-1.83, 8.86, 25.86], [-2.09, 1.62, 25.94], [-12.31, 4.68, 26.97], [-8.14, 9.13, 6.59], [-8.15, 0.96, 7.32], [-10.18, 5.48, 7.42], [-10.18, 10.21, 7.94], [-8.15, 7.02, 8.2], [-10.18, 1.57, 8.94], [-10.18, 3.9, 9.61], [-10.18, 10.29, 10.36], [-8.14, 7.12, 10.62], [-8.14, 11.84, 11.12], [-8.14, 4.53, 11.24], [-10.18, 8.2, 11.98], [-8.14, 1.85, 14.13], [-10.18, 5.51, 14.86], [-8.14, 10.05, 14.98], [-10.18, 2.92, 15.47], [-10.18, 11.6, 15.75], [-8.14, 6.13, 16.49], [-8.14, 8.47, 17.15], [-10.18, 2.99, 17.89], [-10.18, 11.67, 18.17], [-8.14, 4.54, 18.67], [-10.18, 9.08, 18.78], [-10.18, 0.9, 19.52], [-10.18, 6.39, 21.67], [-8.14, 10.06, 22.4], [-8.24, 2.85, 23.12], [-8.15, 7.47, 23.04], [-10.22, 4.59, 23.67], [-10.24, 10.79, 24.22], [-8.5, 1.28, 25.43], [-7.88, 7.45, 25.56], [-10.6, 2.04, 26.81], [-10.19, 8.64, 26.3], [-12.32, 11.22, 27.9], [-8.28, 5.2, 27.13], [-8.28, 9.88, 38.35], [-9.31, 6.92, 38.12], [-10.32, 8.4, 36.04], [-7.27, 8.4, 36.13], [-8.29, 9.88, 33.77], [-9.31, 6.92, 33.77], [-10.29, 8.43, 31.44], [-7.25, 8.47, 31.32], [-8.19, 10.01, 28.88], [-9.07, 7.0, 29.18], [-2.18, 9.88, 38.35], [-3.2, 6.92, 38.12], [-4.22, 8.4, 36.04], [-13.38, 8.4, 36.13], [-2.18, 9.88, 33.77], [-3.2, 6.92, 33.77], [-4.23, 8.37, 31.49], [-13.45, 8.4, 31.34], [-2.59, 9.67, 28.82], [-3.03, 6.89, 29.31], [-6.25, 6.92, 38.35], [-7.27, 3.96, 38.12], [-8.29, 5.44, 36.04], [-5.24, 5.44, 36.13], [-6.25, 6.92, 33.77], [-7.27, 3.96, 33.77], [-8.28, 5.55, 31.5], [-5.24, 5.43, 31.39], [-6.18, 7.0, 28.98], [-7.25, 4.27, 29.37], [-12.36, 6.92, 38.35], [-1.17, 3.96, 38.12], [-2.18, 5.44, 36.04], [-11.34, 5.44, 36.13], [-12.36, 6.92, 33.77], [-1.16, 3.96, 33.77], [-2.15, 5.37, 31.42], [-11.36, 5.59, 31.4], [-12.37, 7.07, 28.95], [-1.4, 3.68, 29.27], [-4.21, 3.96, 38.35], [-5.24, 1.0, 38.12], [-6.25, 2.48, 36.04], [-3.2, 2.48, 36.13], [-4.22, 3.96, 33.77], [-5.24, 1.0, 33.77], [-6.3, 2.44, 31.53], [-3.24, 2.4, 31.4], [-4.41, 3.73, 29.1], [-5.28, 0.94, 29.19], [-10.32, 3.96, 38.35], [-11.35, 1.0, 38.12], [-12.36, 2.48, 36.04], [-9.31, 2.48, 36.13], [-10.32, 3.96, 33.77], [-11.34, 1.0, 33.77], [-12.39, 2.44, 31.49], [-9.27, 2.45, 31.38], [-10.37, 4.06, 29.25], [-11.65, 1.31, 29.08], [-2.18, 1.0, 38.35], [-5.24, 9.88, 38.12], [-6.25, 11.36, 36.04], [-3.2, 11.36, 36.13], [-2.18, 1.0, 33.77], [-5.24, 9.88, 33.77], [-6.25, 11.33, 31.48], [-3.21, 11.33, 31.34], [-2.26, 0.93, 28.96], [-5.33, 9.91, 29.11], [-8.28, 1.0, 38.35], [-11.35, 9.88, 38.12], [-12.36, 11.36, 36.04], [-9.31, 11.36, 36.13], [-8.29, 1.0, 33.77], [-11.34, 9.88, 33.77], [-12.35, 11.34, 31.18], [-9.3, 11.39, 31.29], [-8.14, 1.43, 28.81], [-10.79, 9.34, 28.83]], "largest_force_eV_per_A": 0.048}, "notes_on_the_results": {"known_limit": "Against measurements of liquid metals on crystals with a gap, this method's works of separation did worse than predicting no change. They are those of ideal, clean faces, and can be many times the measured ones, above all on diamond, SiC and nitrides. Where our DFT code holds a lanthanide's 4f shell in the core, it uses pslibrary's PAW files with an added f projector. That projector was set by agreement with VASP, so a repeat in VASP isn't wholly independent. Our DFT code often warns that a k-mesh, which is shifted off Γ, lacks the crystal's symmetry. For 107 bulk crystals with that warning, the HSE06 gaps were within 0.1 eV of VASP's. Its effect on the slabs is untested. ", "warnings": ["The joined cell has rearranged, moving an atom of Te in GaTe by 2.9 Å, and another search could end elsewhere.", "The crystals have begun to react or mix, and the values include that. These atoms have lost at least half of their shortest bonds to their own crystal, and are bonded to the other: 1 Te of GaTe (from Ga to Rh)."]}, "run_times": ["structure search with the learned potential PET-MAD and D3 (188 atoms): 270 s on 16 vCPUs (Intel Xeon).", "r²SCAN+rVV10 potentials and edges of a bulk crystal in our DFT code (12 atoms): 12 s on 16 vCPUs (Intel Xeon).", "HSE06 band edges of a bulk crystal in our DFT code (12 atoms): 23 s on 16 vCPUs (Intel Xeon).", "r²SCAN+rVV10 relaxation of a slab in our DFT code, 3 runs (80 to 188 atoms): 123 to 1,218 s each on 16 vCPUs (AMD EPYC, Intel Xeon).", "r²SCAN+rVV10 single point of a slab in our DFT code (188 atoms): 485 s on 60 vCPUs (Intel Xeon).", "r²SCAN+rVV10 single point of a slab in our DFT code, 2 runs (80 to 108 atoms): 245 to 1,116 s each on 16 vCPUs (Intel Xeon)."]}